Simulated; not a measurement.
{"formula": "Bi2ZnO4", "space_group": "C2/m", "property": "Raman spectrum", "method": {"name": "harmonic modes at Γ, from force constants by displacements in r²SCAN+rVV10, and Born charges and Raman tensors by perturbation theory in r²SCAN, with Placzek's formula for a powder's areas at 532 nm and 300 K, off resonance", "program": "The DFT code, with our own scripts for the modes, their symmetries and their areas", "known_error": "In our tests on 40 insulators, half of 110 measured Raman lines were met within 1.4%, and nine in ten within 7%; the line of largest area was the one that is measured strongest in 8 of 10 crystals (whose spectra we took from memory), and no efficiency was set against a measured one."}, "notes": ["Strongest means of largest area. Widths aren't calculated, and a narrow line may stand taller.", "Only a few kinds of bond are examined in naming a mode's motion, so it may also stretch others.", "The vibrations are calculated without spin–orbit coupling, which can shift them with such heavy atoms.", "The remaining notes are on the crystal's structure and ground state.", "The gap of an oxide of Zn, Cd, In or tetravalent Sn in r²SCAN+rVV10 is often half the real one.", "With spin–orbit coupling a gap in r²SCAN+rVV10 is usually too narrow, so it needn't be nearer the real one than the gap without."], "caution": "Some of these results are doubtful; see the notes after them.", "values": {"lines_allowed_by_symmetry": 18, "strongest_line_cm-1": 144, "strongest_line_percent_of_area": 25, "strongest_line_efficiency_1e-9_per_cm_per_sr": 750, "total_efficiency_1e-9_per_cm_per_sr": 3100, "lines": [{"frequency_cm-1": 39, "symmetry": "Bg", "area_percent_of_strongest": null, "kinetic_energy_and_motion": "Bi 98%"}, {"frequency_cm-1": 46, "symmetry": "Bg", "area_percent_of_strongest": null, "kinetic_energy_and_motion": "Bi 98%"}, {"frequency_cm-1": 83, "symmetry": "Ag", "area_percent_of_strongest": 24, "kinetic_energy_and_motion": "Bi 96%"}, {"frequency_cm-1": 96, "symmetry": "Ag", "area_percent_of_strongest": 11, "kinetic_energy_and_motion": "Bi 96%"}, {"frequency_cm-1": 134, "symmetry": "Ag", "area_percent_of_strongest": 20, "kinetic_energy_and_motion": "Bi 87%"}, {"frequency_cm-1": 144, "symmetry": "Ag", "area_percent_of_strongest": 100, "kinetic_energy_and_motion": "Bi 92%"}, {"frequency_cm-1": 240, "symmetry": "Ag", "area_percent_of_strongest": 2, "kinetic_energy_and_motion": "O 90%; stretches Zn–O"}, {"frequency_cm-1": 270, "symmetry": "Ag", "area_percent_of_strongest": "<1", "kinetic_energy_and_motion": "O 95%; stretches Zn–O"}, {"frequency_cm-1": 279, "symmetry": "Bg", "area_percent_of_strongest": 4, "kinetic_energy_and_motion": "O 100%; stretches Zn–O"}, {"frequency_cm-1": 311, "symmetry": "Bg", "area_percent_of_strongest": 1, "kinetic_energy_and_motion": "O 99%; stretches Zn–O"}, {"frequency_cm-1": 355, "symmetry": "Bg", "area_percent_of_strongest": "<1", "kinetic_energy_and_motion": "O 98%"}, {"frequency_cm-1": 362, "symmetry": "Bg", "area_percent_of_strongest": 4, "kinetic_energy_and_motion": "O 98%"}, {"frequency_cm-1": 370, "symmetry": "Ag", "area_percent_of_strongest": 78, "kinetic_energy_and_motion": "O 96%"}, {"frequency_cm-1": 416, "symmetry": "Ag", "area_percent_of_strongest": 11, "kinetic_energy_and_motion": "O 95%"}, {"frequency_cm-1": 458, "symmetry": "Ag", "area_percent_of_strongest": 14, "kinetic_energy_and_motion": "O 99%"}, {"frequency_cm-1": 479, "symmetry": "Ag", "area_percent_of_strongest": 63, "kinetic_energy_and_motion": "O 99%"}, {"frequency_cm-1": 493, "symmetry": "Ag", "area_percent_of_strongest": 44, "kinetic_energy_and_motion": "O 98%"}, {"frequency_cm-1": 512, "symmetry": "Ag", "area_percent_of_strongest": 30, "kinetic_energy_and_motion": "O 98%; stretches Zn–O"}], "optical_modes_by_where_symmetry_allows_them": {"Raman": "12Ag + 6Bg", "infrared": "7Au + 14Bu"}, "mean_electronic_permittivity": 5.48}, "structure": {"cell": {"a": 10.201, "b": 3.371, "c": 13.038, "beta": 112.34}, "sites": [["Bi", "4i", 0.2123, 0, 0.3657], ["Bi", "4i", 0.3422, 0, 0.1346], ["Zn", "2a", 0, 0, 0], ["Zn", "2c", 0, 0, 0.5], ["O", "4i", 0.0098, 0, 0.8529], ["O", "4i", 0.1547, 0, 0.6522], ["O", "4i", 0.3411, 0, 0.9696], ["O", "4i", 0.3744, 0, 0.53]], "relaxed_in": "r²SCAN+rVV10", "starting_structure": "a guess, made by putting other elements into a structure that a learned potential had relaxed, and scaling its cell"}, "ground_state": {"method": "r²SCAN+rVV10", "program": "dft", "energy_above_hull_meV_per_atom": 84, "magnetic_order": "none"}, "notes_on_the_results": {"notes": ["Its lines under 50 cm⁻¹ aren't counted among the strongest, in the shares or in the efficiencies. They lie close to the laser's own line, and their areas go nearly as the inverse square of an unsure frequency. As calculated, and in percent of the strongest line above 50 cm⁻¹, those areas are 5 at 39 and 10 at 46 cm⁻¹.", "The line at 370 cm⁻¹ is 78% as strong as the strongest, so the calculation's error could make them change places.", "In the vibration at 144 cm⁻¹, with the largest move of an atom taken as 0.1 Å, the first-order changes of length include −0.02 to +0.07 Å for Zn–O (1.96 to 2.27 Å long, and changing most at 1.96) and 0.00 to +0.08 Å for Bi–O (2.15 to 2.53 Å long, and changing most at 2.50).", "For the three strongest lines above 50 cm⁻¹, the sites with at least 15% of the kinetic energy are: Bi2 (83%) in the Ag line at 144 cm⁻¹; O1 (45%) and O2 (45%) in the Ag line at 370 cm⁻¹; O3 (78%) in the Ag line at 479 cm⁻¹. An element's sites are numbered in the structure's order.", "With a least direct gap of only 2.21 eV in r²SCAN+rVV10, the Raman strengths are rough, and in our test a gap of 1.2 eV gave ZnO the wrong strongest line. They grow fast as a gap narrows, so any error in the gap shows in them, and a laser of 2.33 eV that is near the real gap, or above it, gives other strengths, by resonance.", "The lowest frequency is too near zero to tell whether the crystal would distort, since for such a vibration a real one under 20 cm⁻¹ can't be told from an imaginary one.", "An imaginary mode, Au at 8i cm⁻¹, isn't Raman-active, and so isn't among the lines.", "Its harmonic spectrum, by frozen waves, has a mode of 8i cm⁻¹ at Γ, so the crystal may distort at 0 K, and all of this is for the undistorted structure.", "The remaining notes are on the crystal's structure and ground state.", "The crystal's relaxation moved far from the starting structure.", "Another structure of this formula, one built by analogy with a form of ZnSb₂O₄, in space group P4_2/mbc, lies 30 meV per atom below the crystal."]}, "run_times": {"this_property": ["r²SCAN+rVV10 finite-difference Γ-point phonons with their ground state (14 atoms, 80 k-points): 1.8 min on 16 vCPUs (AMD EPYC).", "r²SCAN DFPT permittivity and Born charges with their ground state (14 atoms, 80 k-points, further k-points of its own for the field's response): 23 s on 16 vCPUs (AMD EPYC).", "r²SCAN DFPT Raman tensors and χ⁽²⁾ with their ground state (14 atoms, 98 k-points, 243-point k-mesh for the density and further k-points of its own for the field's response): 3.0 min on 16 vCPUs (Intel Xeon).", "Together these used 83 vCPU-minutes."]}}